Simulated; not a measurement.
{"material": "Fddd TiSi₂(111) on P-3m1 BaMg₂As₂(0001)", "family": "metals on semiconductors and insulators", "design": {"substrate": "BaMg2As2", "film": "TiSi2", "fit": 1}, "method": "One abrupt interface between two stoichiometric slabs in vacuum, at 0 K, with the film strained to the substrate. Indices are on the axes of each space group's standard setting. Each crystal was relaxed beforehand in r²SCAN+rVV10 in VASP. The learned potential PET-MAD ranked its faces and endings, and with D3 chose the arrangement, and but for magnetic metals and some other magnets set the film's thinning and inner displacements and each slab's far face, which DFT holds as they are. r²SCAN+rVV10 in our DFT code (PAW, 480 eV, dipole correction) relaxed up to 6 Å on each side of the interface, and the same atoms of each slab alone, for up to three pairs of endings. The values are those of the pair with the highest work of separation less the cost of its two cuts, which is the potential's less what the bare slabs gain in DFT. Band edges are those of the unstrained bulk crystals in HSE06, plus any spin–orbit shift from r²SCAN in VASP, lined up by the atoms' potentials in each slab's middle, and followed to the interface along any field there.", "check_against_measurements": {"summary": "The barriers were compared with published measurements on 249 pairs, whatever face was measured and with a pair's two barriers related by its measured gap, and were 0.45 eV off for electrons and 0.53 for holes (root mean square), with the largest misses on wide gaps. Their differences between two substrates under one metal beat predicting none, though for electrons only narrowly without the gaps of over 5 eV, but those between two metals on one substrate didn't: they were 0.44 eV off against 0.38, though 70% of those measured at 0.2 eV or more had the right sign. The works were compared with those of 62 pairs, mostly from liquid drops on ceramics or glass and then raised by 28% (the median by which the solid metals' calculated surface energies exceed their liquids' measured surface tensions), and were 0.76 J/m² too high on average, most of all on nitrides, SiC and diamond, and their differences were worse than predicting none (1.04 against 0.54 J/m²). The dipole is unchecked. Where two metals' barriers were calculated to differ by 0.65 eV or more, the measured difference was typically a third of that, so a ranking of metals is the calculation's, and may not hold in real contacts. The 25 electron barriers that were calculated at 0.6 eV or less, with 1.5 eV or more for holes, were 0.5 eV too low on average. About a fifth of the library was added after this comparison: most of its magnets, ordered alloys and semimetals, every crystal of over 24 atoms, and those with Pr, Nd or a noble gas. Eleven electron barriers with those metals, seven of them Cr's, were then 0.77 eV off, or 0.43 without Cr on BN, which was 2.2 eV too low. Three more were stopped unfinished.", "properties": {"electron barrier": {"bar": "missed, with an error in a change of substrate of 0.63 eV, against a bar of 0.40 and 1.31 for predicting no change", "least_change_taken_as_resolved": "0.65 eV"}, "hole barrier": {"bar": "missed, with an error in a change of substrate of 0.80 eV, against a bar of 0.40 and 1.71 for predicting no change", "least_change_taken_as_resolved": "0.8 eV"}}, "failed": {"a barrier's change between two metals on one substrate": "an error of 0.44 eV, against a bar of 0.40 and 0.38 for predicting no change", "work of separation": "an error in a change of 1.04 J/m², against a bar of 0.45 and 0.54 for predicting no change"}}, "known_limit": "Against measurements of liquid metals on crystals with a gap, this method's works of separation did worse than predicting no change. They are those of ideal, clean faces, and can be many times the measured ones, above all on diamond, SiC and nitrides.", "warnings": ["Nothing tests how far the two crystals would react in time, or whether this interface could be grown. Other faces, endings or oxygen contents can give very different values."], "substrate": {"formula": "BaMg2As2", "space_group": "P-3m1", "lattice_lengths_A": [4.468, 4.468, 7.729], "face": "(0001)", "cells_in_the_ending": 1, "outer_planes_before_relaxing": "Mg, As at 0.8 Å, Ba at 2.9 Å", "on_the_relaxed_bare_face": "each element's outermost atom lies at a depth of 0.0 Å for Mg, 0.6 Å for As and 2.8 Å for Ba", "hse06_gap_eV": 1.57, "r2scan_rvv10_gap_without_spin_orbit_coupling_eV": 1.4, "spin_orbit_coupling_included": true, "bare_ionisation_energy_eV": 4.26, "bare_electron_affinity_eV": 2.69}, "film": {"formula": "TiSi2", "space_group": "Fddd", "lattice_lengths_A": [4.777, 8.226, 8.508], "face": "(111)", "cells_in_the_ending": 1, "outer_planes_before_relaxing": "Si, Si at 0.9 Å, Ti at 1.3 Å, Ti at 2.2 Å (the cut goes through a plane of Si₂, and leaves it partly filled, with Si)", "on_the_relaxed_bare_face": "each element's outermost atom lies at a depth of 0.0 Å for Si and 0.9 Å for Ti", "note": "The lattice lengths are the unstrained crystal's, and the bare levels the strained film's.", "bare_work_function_eV": 4.58}, "fit": "6 cells of TiSi₂(111) on 8 of BaMg₂As₂(0001), with [2-1-1] along [1-100], in 138.3 Å² and 264 atoms; the film is strained by +2.7% and −0.2% in the plane and −0.2% along its normal", "values": {"electron_barrier_eV": 0.5, "hole_barrier_eV": 1.08, "work_of_separation_J_per_m2": 1.03, "shortest_distance_across_A": 2.5, "interface_dipole_eV": 1.4}, "standard_errors": {}, "definitions": {"electron_barrier_eV": "The substrate's conduction edge less the Fermi level.", "hole_barrier_eV": "The Fermi level less the substrate's valence edge.", "work_of_separation_J_per_m2": "The energy to part the interface into two relaxed slabs, with the film still strained.", "shortest_distance_across_A": "The shortest distance between an atom of the substrate and one of the film.", "interface_dipole_eV": "How far joining raises the film's levels against the substrate's, from where a common vacuum level puts them."}, "search": ["the learned potential PET-MAD, with D3's dispersion, relaxed 32 placings, and has a work of separation of 1.22 J/m² for this one", "BaMg₂As₂ ends, before relaxing and in one cell of its face, in Mg, As at 0.8 Å, Ba at 2.9 Å", "TiSi₂ ends, before relaxing and in one cell of its face, in Si, Si at 0.9 Å, Ti at 1.3 Å, Ti at 2.2 Å (the cut goes through a plane of Si₂, and leaves it partly filled, with Si)"], "other_endings": [], "bonding": "shortest distance across 2.50 Å (Si–As, the film's atom first); contacts within 1.17 times their covalent radii and 0.7 Å of both atoms' shortest: Si–As 2.9 per nm² at 2.50–2.67 Å, Si–Mg 9.4 per nm² at 2.76–2.94 Å, Ti–Mg 6.5 per nm² at 2.89–3.43 Å, Ti–As 0.7 per nm² at 3.24 Å", "structure": {"cell_A": [[0.0, 7.739, 0.0], [-17.872, 0.0, 0.0], [0.0, 0.0, 50.4]], "symbols": "Mg As Ba As Mg Mg As Ba As Mg Mg As Ba As Mg Mg As Ba As Mg Mg As Ba As Mg Mg As Ba As Mg Mg As Ba As Mg Mg As Ba As Mg Mg As Ba As Mg Mg As Ba As Mg Mg As Ba As Mg Mg As Ba As Mg Mg As Ba As Mg Mg As Ba As Mg Mg As Ba As Mg Mg As Ba As Mg Mg As Ba As Mg Mg As Ba As Mg Mg As Ba As Mg Mg As Ba As Mg Mg As Ba As Mg Mg As Ba As Mg Mg As Ba As Mg Mg As Ba As Mg Si Si Ti Ti Si Si Si Si Ti Ti Si Si Si Si Ti Ti Si Si Si Si Ti Ti Si Si Si Si Ti Ti Si Si Si Si Ti Ti Si Si Si Si Ti Ti Si Si Si Si Ti Ti Si Si Si Si Ti Ti Si Si Si Si Ti Ti Si Si Si Si Ti Ti Si Si Si Si Ti Ti Si Si Si Si Ti Ti Si Si Si Si Ti Ti Si Si Si Si Ti Ti Si Si Si Si Ti Ti Si Si Si Si Ti Ti Si Si Si Si Ti Ti Si Si Si Si Ti Ti Si Si Si Si Ti Ti Si Si Si Si Ti Ti Si Si Si Si Ti Ti Si Si Si Si Ti Ti Si Si Si Si Ti Ti Si Si", "substrate_atoms": 120, "positions_from_the_learned_potential_A": [[-11.17, 1.29, 6.92], [-13.41, 2.58, 7.49], [-13.4, 0.0, 9.69], [-11.17, 1.29, 11.8], [-13.4, 2.58, 12.59], [-11.17, 1.29, 14.49], [-13.4, 2.58, 15.29], [-13.4, -0.0, 17.41], [-11.17, 1.29, 19.52], [-13.4, 2.58, 20.32], [-11.17, 1.29, 22.22], [-13.4, 2.58, 23.02], [-13.44, 0.01, 24.99], [-11.27, 1.16, 27.05], [-13.3, 2.75, 27.87], [-13.41, 5.16, 6.92], [-15.64, 6.45, 7.49], [-15.64, 3.87, 9.69], [-13.4, 5.16, 11.8], [-15.64, 6.45, 12.59], [-13.4, 5.16, 14.49], [-15.64, 6.45, 15.29], [-15.64, 3.87, 17.41], [-13.4, 5.16, 19.52], [-15.64, 6.45, 20.32], [-13.4, 5.16, 22.22], [-15.64, 6.45, 23.02], [-15.69, 3.85, 25.08], [-13.38, 5.13, 26.77], [-15.31, 6.42, 27.96], [-6.71, 1.29, 6.92], [-8.94, 2.58, 7.49], [-8.93, 0.0, 9.69], [-6.7, 1.29, 11.8], [-8.94, 2.58, 12.59], [-6.7, 1.29, 14.49], [-8.94, 2.58, 15.29], [-8.94, -0.0, 17.41], [-6.7, 1.29, 19.52], [-8.94, 2.58, 20.32], [-6.7, 1.29, 22.22], [-8.94, 2.58, 23.02], [-8.93, 7.7, 25.07], [-6.76, 1.3, 27.34], [-9.18, 2.37, 28.0], [-8.94, 5.16, 6.92], [-11.17, 6.45, 7.49], [-11.17, 3.87, 9.69], [-8.94, 5.16, 11.8], [-11.17, 6.45, 12.59], [-8.94, 5.16, 14.49], [-11.17, 6.45, 15.29], [-11.17, 3.87, 17.41], [-8.94, 5.16, 19.52], [-11.17, 6.45, 20.32], [-8.94, 5.16, 22.22], [-11.17, 6.45, 23.02], [-11.17, 3.82, 24.97], [-9.0, 5.04, 27.07], [-11.31, 6.21, 27.88], [-2.24, 1.29, 6.92], [-4.47, 2.58, 7.49], [-4.47, 0.0, 9.69], [-2.23, 1.29, 11.8], [-4.47, 2.58, 12.59], [-2.23, 1.29, 14.49], [-4.47, 2.58, 15.29], [-4.47, -0.0, 17.41], [-2.23, 1.29, 19.52], [-4.47, 2.58, 20.32], [-2.23, 1.29, 22.22], [-4.47, 2.58, 23.02], [-4.43, 0.04, 25.2], [-2.18, 1.51, 27.34], [-4.45, 2.61, 28.26], [-4.47, 5.16, 6.92], [-6.71, 6.45, 7.49], [-6.7, 3.87, 9.69], [-4.47, 5.16, 11.8], [-6.7, 6.45, 12.59], [-4.47, 5.16, 14.49], [-6.7, 6.45, 15.29], [-6.7, 3.87, 17.41], [-4.47, 5.16, 19.52], [-6.7, 6.45, 20.32], [-4.47, 5.16, 22.22], [-6.7, 6.45, 23.02], [-6.65, 3.85, 25.12], [-4.42, 5.27, 27.49], [-6.86, 6.26, 28.12], [-15.64, 1.29, 6.92], [-0.0, 2.58, 7.49], [-17.87, 0.0, 9.69], [-15.64, 1.29, 11.8], [0.0, 2.58, 12.59], [-15.64, 1.29, 14.49], [0.0, 2.58, 15.29], [0.0, 0.0, 17.41], [-15.64, 1.29, 19.52], [0.0, 2.58, 20.32], [-15.64, 1.29, 22.22], [0.0, 2.58, 23.02], [-0.02, 0.03, 25.2], [-15.52, 1.31, 27.3], [-17.7, 2.68, 28.16], [-0.0, 5.16, 6.92], [-2.24, 6.45, 7.49], [-2.23, 3.87, 9.69], [0.0, 5.16, 11.8], [-2.23, 6.45, 12.59], [0.0, 5.16, 14.49], [-2.23, 6.45, 15.29], [-2.23, 3.87, 17.41], [0.0, 5.16, 19.52], [-2.23, 6.45, 20.32], [0.0, 5.16, 22.22], [-2.23, 6.45, 23.02], [-2.23, 3.97, 25.23], [-17.81, 5.34, 27.64], [-2.22, 6.84, 28.37], [-6.85, 6.06, 43.48], [-6.22, 2.06, 42.93], [-2.16, 0.5, 42.59], [-5.05, 7.52, 41.79], [-4.12, 2.17, 41.16], [-7.06, 1.38, 40.46], [-3.02, 7.52, 40.17], [-5.91, 6.77, 39.2], [-5.01, 1.38, 38.9], [-1.96, 0.64, 37.99], [-3.98, 6.85, 37.67], [-3.97, 2.22, 36.75], [-5.86, 0.6, 36.46], [-2.87, 7.58, 35.53], [-4.9, 6.06, 35.22], [-4.83, 1.45, 34.31], [-6.9, 7.67, 34.01], [-3.84, 6.91, 33.02], [-2.77, 1.44, 32.76], [-5.74, 0.68, 32.04], [-4.79, 3.05, 31.45], [-4.87, 6.22, 30.51], [-3.79, 0.72, 30.4], [-6.1, 0.66, 29.63], [-12.81, 6.06, 43.48], [-12.17, 2.06, 42.93], [-8.11, 0.5, 42.59], [-11.01, 7.52, 41.79], [-10.08, 2.17, 41.16], [-13.01, 1.38, 40.46], [-8.98, 7.52, 40.17], [-11.87, 6.77, 39.2], [-10.96, 1.38, 38.9], [-7.92, 0.64, 37.99], [-9.94, 6.85, 37.67], [-9.93, 2.22, 36.75], [-11.82, 0.6, 36.46], [-8.83, 7.58, 35.53], [-10.86, 6.06, 35.22], [-10.79, 1.45, 34.32], [-12.83, 7.66, 34.02], [-9.81, 6.94, 33.05], [-8.75, 1.46, 32.77], [-11.71, 0.69, 32.0], [-10.73, 3.06, 31.41], [-10.72, 6.22, 30.72], [-9.62, 0.75, 30.36], [-11.91, 0.73, 29.52], [-9.83, 2.19, 43.48], [-9.19, 5.93, 42.93], [-5.13, 4.37, 42.59], [-8.03, 3.65, 41.79], [-7.1, 6.04, 41.16], [-10.03, 5.25, 40.46], [-6.0, 3.66, 40.17], [-8.89, 2.9, 39.2], [-7.99, 5.25, 38.9], [-4.94, 4.51, 37.99], [-6.96, 2.98, 37.67], [-6.95, 6.09, 36.75], [-8.84, 4.47, 36.46], [-5.85, 3.71, 35.53], [-7.88, 2.19, 35.22], [-7.81, 5.32, 34.32], [-9.86, 3.8, 34.01], [-6.83, 3.06, 33.04], [-5.76, 5.33, 32.77], [-8.73, 4.58, 32.01], [-7.77, 6.93, 31.41], [-7.77, 2.36, 30.62], [-6.73, 4.61, 30.42], [-9.02, 4.66, 29.54], [-0.89, 6.06, 43.48], [-0.26, 2.06, 42.93], [-14.07, 0.5, 42.59], [-16.97, 7.52, 41.79], [-16.04, 2.17, 41.16], [-1.1, 1.38, 40.46], [-14.94, 7.52, 40.17], [-17.83, 6.77, 39.2], [-16.92, 1.38, 38.9], [-13.87, 0.64, 37.99], [-15.9, 6.85, 37.67], [-15.89, 2.22, 36.75], [-17.78, 0.6, 36.46], [-14.79, 7.58, 35.53], [-16.82, 6.06, 35.22], [-16.74, 1.44, 34.31], [-0.96, 7.66, 34.01], [-15.7, 6.87, 33.02], [-14.69, 1.43, 32.77], [-17.54, 0.55, 32.13], [-16.69, 2.98, 31.4], [-16.68, 6.13, 30.56], [-15.56, 0.78, 29.83], [-0.1, 0.6, 29.9], [-15.79, 2.19, 43.48], [-15.15, 5.93, 42.93], [-11.09, 4.37, 42.59], [-13.99, 3.65, 41.79], [-13.06, 6.04, 41.16], [-15.99, 5.25, 40.46], [-11.96, 3.66, 40.17], [-14.85, 2.9, 39.2], [-13.94, 5.25, 38.9], [-10.89, 4.51, 37.99], [-12.92, 2.98, 37.67], [-12.91, 6.09, 36.75], [-14.8, 4.47, 36.46], [-11.81, 3.71, 35.53], [-13.84, 2.19, 35.22], [-13.77, 5.32, 34.31], [-15.83, 3.78, 34.01], [-12.77, 3.05, 33.05], [-11.72, 5.31, 32.79], [-14.65, 4.52, 32.07], [-13.73, 6.92, 31.33], [-13.65, 2.29, 30.71], [-12.53, 4.6, 30.25], [-14.93, 4.37, 29.78], [-3.87, 2.19, 43.48], [-3.24, 5.93, 42.93], [-17.05, 4.37, 42.59], [-2.07, 3.65, 41.79], [-1.15, 6.04, 41.16], [-4.08, 5.25, 40.46], [-0.04, 3.66, 40.17], [-2.93, 2.9, 39.2], [-2.03, 5.25, 38.9], [-16.85, 4.51, 37.99], [-1.0, 2.98, 37.67], [-0.99, 6.09, 36.75], [-2.89, 4.47, 36.46], [-17.76, 3.71, 35.53], [-1.92, 2.19, 35.22], [-1.84, 5.31, 34.3], [-3.93, 3.81, 34.0], [-0.83, 3.01, 33.0], [-17.66, 5.29, 32.74], [-2.69, 4.48, 32.08], [-1.81, 6.88, 31.45], [-1.91, 2.33, 30.46], [-0.73, 4.63, 30.03], [-3.13, 4.55, 29.77]], "relaxed_positions_A": [[-11.17, 1.29, 6.92], [-13.41, 2.58, 7.49], [-13.4, 0.0, 9.69], [-11.17, 1.29, 11.8], [-13.4, 2.58, 12.59], [-11.17, 1.29, 14.49], [-13.4, 2.58, 15.29], [-13.4, 0.0, 17.41], [-11.17, 1.29, 19.52], [-13.4, 2.58, 20.32], [-11.17, 1.29, 22.22], [-13.4, 2.58, 23.02], [-13.42, -0.01, 25.02], [-11.25, 1.19, 27.05], [-13.33, 2.69, 27.9], [-13.41, 5.16, 6.92], [-15.64, 6.45, 7.49], [-15.64, 3.87, 9.69], [-13.4, 5.16, 11.8], [-15.64, 6.45, 12.59], [-13.4, 5.16, 14.49], [-15.64, 6.45, 15.29], [-15.64, 3.87, 17.41], [-13.4, 5.16, 19.52], [-15.64, 6.45, 20.32], [-13.4, 5.16, 22.22], [-15.64, 6.45, 23.02], [-15.67, 3.85, 25.09], [-13.38, 5.13, 26.83], [-15.36, 6.42, 27.94], [-6.71, 1.29, 6.92], [-8.94, 2.58, 7.49], [-8.93, 0.0, 9.69], [-6.7, 1.29, 11.8], [-8.94, 2.58, 12.59], [-6.7, 1.29, 14.49], [-8.94, 2.58, 15.29], [-8.94, 0.0, 17.41], [-6.7, 1.29, 19.52], [-8.94, 2.58, 20.32], [-6.7, 1.29, 22.22], [-8.94, 2.58, 23.02], [-8.95, 7.69, 25.08], [-6.75, 1.28, 27.34], [-9.15, 2.4, 28.03], [-8.94, 5.16, 6.92], [-11.17, 6.45, 7.49], [-11.17, 3.87, 9.69], [-8.94, 5.16, 11.8], [-11.17, 6.45, 12.59], [-8.94, 5.16, 14.49], [-11.17, 6.45, 15.29], [-11.17, 3.87, 17.41], [-8.94, 5.16, 19.52], [-11.17, 6.45, 20.32], [-8.94, 5.16, 22.22], [-11.17, 6.45, 23.02], [-11.17, 3.82, 25.01], [-8.98, 5.05, 27.07], [-11.29, 6.25, 27.94], [-2.24, 1.29, 6.92], [-4.47, 2.58, 7.49], [-4.47, 0.0, 9.69], [-2.23, 1.29, 11.8], [-4.47, 2.58, 12.59], [-2.23, 1.29, 14.49], [-4.47, 2.58, 15.29], [-4.47, 0.0, 17.41], [-2.23, 1.29, 19.52], [-4.47, 2.58, 20.32], [-2.23, 1.29, 22.22], [-4.47, 2.58, 23.02], [-4.44, 0.04, 25.21], [-2.22, 1.5, 27.29], [-4.45, 2.65, 28.27], [-4.47, 5.16, 6.92], [-6.71, 6.45, 7.49], [-6.7, 3.87, 9.69], [-4.47, 5.16, 11.8], [-6.7, 6.45, 12.59], [-4.47, 5.16, 14.49], [-6.7, 6.45, 15.29], [-6.7, 3.87, 17.41], [-4.47, 5.16, 19.52], [-6.7, 6.45, 20.32], [-4.47, 5.16, 22.22], [-6.7, 6.45, 23.02], [-6.65, 3.85, 25.12], [-4.43, 5.29, 27.49], [-6.85, 6.3, 28.14], [-15.64, 1.29, 6.92], [-0.0, 2.58, 7.49], [-17.87, 0.0, 9.69], [-15.64, 1.29, 11.8], [0.0, 2.58, 12.59], [-15.64, 1.29, 14.49], [0.0, 2.58, 15.29], [0.0, 0.0, 17.41], [-15.64, 1.29, 19.52], [0.0, 2.58, 20.32], [-15.64, 1.29, 22.22], [0.0, 2.58, 23.02], [-0.02, 0.03, 25.18], [-15.56, 1.29, 27.27], [-17.77, 2.67, 28.11], [-0.0, 5.16, 6.92], [-2.24, 6.45, 7.49], [-2.23, 3.87, 9.69], [0.0, 5.16, 11.8], [-2.23, 6.45, 12.59], [0.0, 5.16, 14.49], [-2.23, 6.45, 15.29], [-2.23, 3.87, 17.41], [0.0, 5.16, 19.52], [-2.23, 6.45, 20.32], [0.0, 5.16, 22.22], [-2.23, 6.45, 23.02], [-2.23, 3.97, 25.23], [-17.82, 5.32, 27.58], [-2.17, 6.82, 28.36], [-6.86, 6.07, 43.57], [-6.22, 2.07, 43.01], [-2.16, 0.51, 42.68], [-5.06, 7.53, 41.88], [-4.13, 2.18, 41.25], [-7.06, 1.39, 40.54], [-3.03, 7.54, 40.26], [-5.92, 6.78, 39.29], [-5.01, 1.39, 38.98], [-1.96, 0.65, 38.07], [-3.99, 6.86, 37.75], [-3.98, 2.23, 36.83], [-5.87, 0.61, 36.55], [-2.88, 7.59, 35.62], [-4.91, 6.07, 35.3], [-4.84, 1.45, 34.36], [-6.88, 7.67, 34.09], [-3.83, 6.91, 33.09], [-2.78, 1.46, 32.79], [-5.76, 0.7, 32.08], [-4.77, 3.03, 31.46], [-4.89, 6.23, 30.55], [-3.78, 0.73, 30.45], [-6.07, 0.73, 29.68], [-12.81, 6.07, 43.57], [-12.18, 2.07, 43.01], [-8.12, 0.51, 42.68], [-11.02, 7.53, 41.88], [-10.09, 2.18, 41.25], [-13.02, 1.39, 40.54], [-8.99, 7.54, 40.26], [-11.88, 6.78, 39.29], [-10.97, 1.39, 38.98], [-7.92, 0.65, 38.07], [-9.95, 6.86, 37.75], [-9.94, 2.23, 36.83], [-11.83, 0.61, 36.55], [-8.84, 7.59, 35.62], [-10.86, 6.07, 35.3], [-10.79, 1.45, 34.38], [-12.83, 7.66, 34.07], [-9.79, 6.94, 33.13], [-8.77, 1.47, 32.83], [-11.73, 0.69, 32.05], [-10.75, 3.03, 31.47], [-10.73, 6.23, 30.77], [-9.62, 0.75, 30.42], [-11.92, 0.77, 29.59], [-9.84, 2.2, 43.57], [-9.2, 5.94, 43.01], [-5.14, 4.38, 42.68], [-8.04, 3.66, 41.88], [-7.11, 6.05, 41.25], [-10.04, 5.26, 40.54], [-6.01, 3.67, 40.26], [-8.9, 2.91, 39.29], [-7.99, 5.26, 38.98], [-4.94, 4.52, 38.07], [-6.97, 2.99, 37.75], [-6.96, 6.1, 36.83], [-8.85, 4.48, 36.55], [-5.86, 3.72, 35.62], [-7.89, 2.2, 35.3], [-7.81, 5.32, 34.37], [-9.85, 3.8, 34.08], [-6.83, 3.07, 33.1], [-5.77, 5.34, 32.81], [-8.76, 4.58, 32.05], [-7.75, 6.91, 31.45], [-7.8, 2.38, 30.68], [-6.73, 4.6, 30.46], [-9.05, 4.71, 29.58], [-0.9, 6.07, 43.57], [-0.26, 2.07, 43.01], [-14.08, 0.51, 42.68], [-16.97, 7.53, 41.88], [-16.05, 2.18, 41.25], [-1.1, 1.39, 40.54], [-14.94, 7.54, 40.26], [-17.83, 6.78, 39.29], [-16.93, 1.39, 38.98], [-13.88, 0.65, 38.07], [-15.9, 6.86, 37.75], [-15.89, 2.23, 36.83], [-17.79, 0.61, 36.55], [-14.79, 7.59, 35.62], [-16.82, 6.07, 35.3], [-16.76, 1.45, 34.37], [-0.95, 7.65, 34.09], [-15.71, 6.91, 33.09], [-14.72, 1.44, 32.82], [-17.59, 0.58, 32.18], [-16.67, 2.97, 31.44], [-16.65, 6.13, 30.6], [-15.5, 0.78, 29.84], [-0.05, 0.61, 29.94], [-15.79, 2.2, 43.57], [-15.16, 5.94, 43.01], [-11.1, 4.38, 42.68], [-13.99, 3.66, 41.88], [-13.07, 6.05, 41.25], [-16.0, 5.26, 40.54], [-11.96, 3.67, 40.26], [-14.85, 2.91, 39.29], [-13.95, 5.26, 38.98], [-10.9, 4.52, 38.07], [-12.93, 2.99, 37.75], [-12.91, 6.1, 36.83], [-14.81, 4.48, 36.55], [-11.81, 3.72, 35.62], [-13.84, 2.2, 35.3], [-13.77, 5.31, 34.38], [-15.82, 3.78, 34.08], [-12.76, 3.06, 33.13], [-11.74, 5.32, 32.85], [-14.68, 4.55, 32.1], [-13.73, 6.91, 31.41], [-13.65, 2.3, 30.77], [-12.54, 4.61, 30.35], [-14.91, 4.39, 29.79], [-3.88, 2.2, 43.57], [-3.24, 5.94, 43.01], [-17.06, 4.38, 42.68], [-2.08, 3.66, 41.88], [-1.15, 6.05, 41.25], [-4.08, 5.26, 40.54], [-0.05, 3.67, 40.26], [-2.94, 2.91, 39.29], [-2.03, 5.26, 38.98], [-16.86, 4.52, 38.07], [-1.01, 2.99, 37.75], [-1.0, 6.1, 36.83], [-2.89, 4.48, 36.55], [-17.77, 3.72, 35.62], [-1.93, 2.2, 35.3], [-1.86, 5.31, 34.36], [-3.93, 3.8, 34.07], [-0.82, 3.01, 33.07], [-17.68, 5.31, 32.77], [-2.69, 4.47, 32.12], [-1.8, 6.85, 31.45], [-1.87, 2.32, 30.52], [-0.69, 4.61, 30.07], [-3.09, 4.59, 29.82]], "largest_force_eV_per_A": 0.042}, "run_times": ["structure search with the learned potential PET-MAD and D3 (264 atoms): 342 s on 16 vCPUs (Intel Xeon).", "r²SCAN+rVV10 potentials and edges of a bulk crystal in our DFT code (5 atoms): 4 s on 16 vCPUs (AMD EPYC).", "HSE06 band edges of a bulk crystal in our DFT code (5 atoms): 6 s on 16 vCPUs (AMD EPYC).", "r²SCAN+rVV10 relaxation of a slab in our DFT code, 3 runs (120 to 264 atoms): 167 to 1,116 s each on 16 vCPUs (AMD EPYC, Intel Xeon).", "r²SCAN+rVV10 single point of a slab in our DFT code, 3 runs (120 to 264 atoms): 216 to 743 s each on 16 vCPUs (AMD EPYC, Intel Xeon)."]}